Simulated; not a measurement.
{"formula": "AcAg2O4", "space_group": "C2/c", "property": "magnetic ground state among collinear orders", "method": {"name": "r²SCAN", "program": "dft", "known_error": "On insulators without a U in our tests, it told rightly whether a magnet has a net moment or is an antiferromagnet in 124 of 135, missed measured ordered moments by 0.4 μB on average, and gave an order to 9 of 22 that really have none."}, "notes": ["The moments are spins alone, and a site's is that within a sphere whose radius is about 0.4 of its atom's shortest bond.", "A label such as Ag1 counts that element's sites, in the structure's order.", "The values with spin–orbit coupling rest on a further run, with no atom moved and the spins started along c. All the others leave it out."], "caution": "Some of these results are doubtful; see the notes after them.", "structure": {"cell": {"a": 8.664, "b": 10.515, "c": 6.174, "beta": 133.64}, "sites": [["Ag", "4a", 0, 0, 0], ["Ag", "4c", 0.25, 0.25, 0], ["Ac", "4e", 0, 0.3756, 0.25], ["O", "8f", 0.1563, 0.1795, 0.1974], ["O", "8f", 0.2081, 0.4239, 0.093]], "relaxed_in": "r²SCAN", "starting_structure": "a guess, made by putting other elements into another crystal's structure, and relaxing or resizing it with learned potentials"}, "values": {"magnetic_order": "antiferromagnetic", "kind_of_order_is_decided_in_this_method": true, "net_moment_μB_per_formula_unit": 0.0, "site_moments_μB": {"Ag1": [0.38, -0.38], "O1": [0.12, -0.12], "O2": [0.13, -0.13]}, "with_spin_orbit": {"sizes_of_spin_moments_μB": {"Ag": {"from": 0.01, "to": 0.38}}}, "without_it_on_the_same_k_points": {"sizes_of_spin_moments_μB": {"Ag": {"from": 0.0, "to": 0.38}}}, "list_of_orders": [{"order": "the ground state's order (spins opposed in all of the Ag1–Ag1 pairs at 3.09 Å, all at 6.12 Å and none at 6.81 Å)", "energy_meV_per_magnetic_atom": -5.4}, {"order": "spins opposed in all of the Ag1–Ag1 pairs at 3.09 Å, none at 6.12 Å and all at 6.81 Å", "energy_meV_per_magnetic_atom": -1.3}, {"order": "spins opposed in half of the Ag1–Ag1 pairs at 3.09 Å, none at 6.12 Å and half at 6.81 Å", "energy_meV_per_magnetic_atom": -0.6}, {"order": "spins opposed in half of the Ag1–Ag1 pairs at 3.09 Å, half at 6.12 Å and all at 6.81 Å", "energy_meV_per_magnetic_atom": -0.5}, {"order": "parallel spins", "energy_meV_per_magnetic_atom": 0}]}, "ground_state": {"method": "r²SCAN", "program": "dft", "energy_above_hull_meV_per_atom": 0}, "notes_on_the_results": {"notes": ["By their coarse meshes of k-points, the list's energies can be several meV off.", "Spins are opposed in all of the Ag1–Ag1 pairs at 3.09 Å. The spins form alternating (1 1 −1) layers, 2.7 Å apart.", "This is the lowest state found from nine collinear starts. The list's distances and energies, per magnetic atom, are from rougher runs with fewer k-points, on the structure relaxed from parallel spins. With the two compared states relaxed and with the full k-points, this state lies 5.5 meV per magnetic atom below parallel spins. The list leaves out further states, from +1.7 up. The atoms that count as magnetic here are half of the Ag.", "Without a U, the gap in r²SCAN of a compound with moments on an open d shell can be several times too narrow."]}}